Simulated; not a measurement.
{"solid": "ZrCl2", "about": "A crystal that was calculated as a possible film or rival in conductors' atomic layer deposition. It may be unstable, or no solid at these temperatures. It was relaxed from a database's structure, with no shaking. No other forms were searched, so this needn't be the lowest or the usual one.", "method": "Plane-wave PAW DFT, with no Hubbard U or spin–orbit coupling. rev-vdW-DF2 made the structures, and the other functionals are single points on those. Each energy had a search for lower electronic states, and is extrapolated to no smearing. optB88-vdW is close kin to rev-vdW-DF2, so their agreement shows little, and RPBE has no dispersion, which leaves layered and molecular crystals strained or unbound. Every functional's thermal terms come from rev-vdW-DF2's harmonic phonons (by phonopy), at a fixed volume, with no electronic, magnetic or configurational entropy. Melting, sublimation and other changes of phase are ignored.", "lab_check": "This sort of solid hasn't been checked against measurements here.", "formation_in_eV_an_atom": {"from": "solid Zr and Cl₂ as an ideal gas at 1 bar", "static_energy": {"rev-vdW-DF2": -1.875, "r²SCAN+rVV10": -2.045, "optB88-vdW": -1.938, "RPBE": -1.552}, "agreement_on_that": "The methods agree on the sign, and range over 0.49 eV an atom, or 27% of their mean.", "enthalpy_at_298_K": {"rev-vdW-DF2": -1.86, "r²SCAN+rVV10": -2.03, "optB88-vdW": -1.923, "RPBE": -1.537}, "free_energy_at_200_°C": {"rev-vdW-DF2": -1.566, "r²SCAN+rVV10": -1.736, "optB88-vdW": -1.63, "RPBE": -1.243}, "free_energy_at_300_°C": {"rev-vdW-DF2": -1.506, "r²SCAN+rVV10": -1.676, "optB88-vdW": -1.569, "RPBE": -1.183}, "free_energy_at_400_°C": {"rev-vdW-DF2": -1.446, "r²SCAN+rVV10": -1.616, "optB88-vdW": -1.51, "RPBE": -1.124}}, "in_rev-vdW-DF2": {"space_group": "R3m (160)", "volume_in_Å³_an_atom": 21.48, "shortest_distances_in_Å": {"Cl–Cl": 3.388, "Cl–Zr": 2.602, "Zr–Zr": 3.388}, "structure": {"cell": {"a_Å": 3.388, "b_Å": 3.388, "c_Å": 6.77, "alpha": 104.492, "beta": 90.0, "gamma": 60.0}, "fractional_positions": "Zr 0.9999 0.0001 0.0002; Cl 0.5783 0.8433 0.2650; Cl 0.7548 0.4903 0.7355"}, "phonons": {"atoms_in_the_supercell": 21, "highest_in_cm⁻¹_with_no_LO–TO_splitting": 341, "zero_point_energy_in_eV_an_atom": 0.04, "entropy_at_298_K_in_J/K_a_mole_of_formula_units": 82.2}}, "Kohn–Sham_gap_in_eV_on_the_k-mesh,_which_can_miss_the_band_edges_or_a_crossing": {"rev-vdW-DF2": 0.87, "r²SCAN+rVV10": 1.06, "optB88-vdW": 0.89, "RPBE": 0.91}, "run_times": ["rev-vdW-DF2 relaxation of a crystal (3 atoms): 13 s on 16 vCPUs (Intel Xeon).", "rev-vdW-DF2 single point, with a search for lower electronic states (3 atoms): 9 s on 16 vCPUs (AMD EPYC).", "r²SCAN+rVV10 single point, with a search for lower electronic states (3 atoms): 26 s on 16 vCPUs (Intel Xeon).", "optB88-vdW single point, with a search for lower electronic states (3 atoms): 9 s on 16 vCPUs (AMD EPYC).", "RPBE single point, with a search for lower electronic states (3 atoms): 7 s on 16 vCPUs (AMD EPYC).", "rev-vdW-DF2 forces for phonopy's finite displacements, in the DFT code (21 atoms): 14 s on 16 vCPUs (AMD EPYC)."]}